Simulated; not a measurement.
{"reaction": "Ir(acac)(cod) + H2O2 → Ir(OOH)(cod) + Hacac", "what": "Protolysis in the gas: the OOH of H2O2 takes the place of acac on Ir, and that leaves with its H.", "abbreviations": {"Hacac": "acetylacetone (enol), C5H8O2", "acac": "acetylacetonate, C5H7O2", "cod": "1,5-cyclooctadiene, C8H12"}, "about": "One reaction of two uncharged molecules in the gas. The first is a precursor for atomic layer or chemical vapour deposition, a fragment of one or the product of its earlier exchanges, and the other a co-reactant, etchant, by-product or radical that it may meet. Such reactions run where doses overlap, and are only analogues of those on a surface. The reaction was listed by rule, so the same pair may react faster in another way, and its molecules may never have been made. Each is taken as a monomer, though some, such as BH3 and many of Al's, dimerise. Formulas show which atoms are joined, and no multiple bonds.", "method": {"program": "PySCF 2.15.1, in Gaussian basis sets with density fitting. Elements beyond Kr have scalar-relativistic core potentials, and lighter ones no relativity.", "search": "The learned potential OrbMol-v2 searched each molecule's shapes, conformers and spins. It sought the path from random guesses with the bonds half made, and by drawing the free molecules together, and followed each saddle down on both sides. Isomers of one complex are taken to interconvert freely.", "structures": "The lowest few forms of each molecule and the lowest path's saddles were relaxed in ωB97X-D3(BJ), in def2-TZVP with def2-SVP on C and H. So were that path's intermediates, and the reactants' complex and the deepest one where the potential binds them by over 34 kJ/mol, in one whole spin. That functional also gave the harmonic vibrations (by finite differences), the dipoles, the Mayer bond orders and the Hirshfeld charges, whose free atoms are spherical, spin-restricted Hartree–Fock ones.", "energies": "Single points on those structures in def2-TZVPD, with no counterpoise correction. ωB97M-V is the main method, and each molecule has the spin that is lowest in it. Open shells are unrestricted, and so is a singlet saddle, pair's complex or molecule with a partly filled d shell, where ωB97X-D3(BJ) finds that lower. Those states were tested for stability only in that functional, from which the others start. The d⁰ molecules of Cr, Ru and Os were tested too, unless a doubt says otherwise, but are taken as open shells only where all four functionals prefer that by 8 kJ/mol or more, since exact exchange favours it. Other singlet molecules are restricted and untested. r²SCAN has no exact exchange, and usually puts barriers too low. Spin–orbit coupling is left out, but for the levels of free O, OH and halogen atoms, which are from separate first-order PBE0 runs in our DFT code.", "thermal_terms": "Ideal gases at 1 bar, of rigid rotors with unscaled harmonic vibrations, each in one conformer. The entropy of modes under about 100 cm⁻¹ is damped by Grimme's formula. All the methods share these terms.", "rates": "Transition-state theory from the free reactants over each saddle, with Eckart's tunnelling. That is in series with their meeting, as hard spheres 5 Å across, and with the products' parting, by detailed balance with such a meeting (or for a single product, with its falling apart at kT/h). They're forward rates, in the limit of high pressure, with any complex in a steady state. An error of 10 kJ/mol changes one eightfold at 300 °C. The shared entropies' error can be tenfold too, and isn't in the spread."}, "known_errors": ["Against measurements on small molecules, ωB97M-V missed three of our five marks. Its reaction enthalpies are off by 7 kJ/mol on average (8%) in 27 cases with no transition metal, which passed, and by 20 (24%) in 14 with one, which missed. Its 16 rates of abstraction are off threefold on average, which passed. Its 12 other rates are off twentyfold, and their changes between like cases by 106%, which missed. The worst are its only two of transition metals: Ti(NMe2)4 with NH3 is ten million times too slow, for no known reason, and Fe(CO)4 with H2, which changes spin, 20,000 times too fast. Its 20 activation energies are off by 7 kJ/mol (42%), which missed. In that order CCSD(T), which lacks that Ti case, is off by 6%, 16%, elevenfold, eightfold and 21%. Four more cases have no calculated rate. Nearly all the rates are of silanes and germanes, and none is of Mo, W, Ru, Rh or Ir, nor of an exchange between centres, a silylation, an addition to an oxo or a transfer of O.", "In 47 random cases with a rate, most of them small, a separate search from other random starts gave one over ten times higher in 1 (2%), by 300,000 times, and over ten times lower in 2.", "DFT refines only the potential's lowest saddle for a stage, unless that fails. "], "molecules": {"Ir(acac)(cod)": {"spin": "singlet", "reacting_bonds": ["Ir–O 2.06 Å, order 0.44; summed over that group's 2 donor atoms, 0.87"], "charges_e": ["Ir +0.20"], "dipole_D": 1.87, "symmetry_number": 2}, "H2O2": {"spin": "singlet", "reacting_bonds": ["H–O 0.97 Å, order 0.98"], "dipole_D": 1.85, "symmetry_number": 2}, "Ir(OOH)(cod)": {"spin": "singlet", "reacting_bonds": ["Ir–O 1.98 Å, order 0.63; summed over that group's 2 donor atoms, 0.90"], "charges_e": ["Ir +0.21"], "dipole_D": 2.4, "symmetry_number": 1}, "Hacac": {"spin": "singlet", "reacting_bonds": ["H–O 1.01 Å, order 0.86"], "dipole_D": 3.23, "symmetry_number": 1}}, "reaction_enthalpy_at_298_K_kJ_mol": {"ωB97M-V": 112.6, "PW6B95-D3(BJ)": 107.0, "PBE0-D3(BJ)": 107.0, "r²SCAN-D4": 99.5, "range": "13.1 kJ/mol, 12% of their mean size", "signs": "agree"}, "of_which_zero_point_kJ_mol": 0.5, "reaction_entropy_at_298_K_J_mol_K": 28.5, "ωB97M-V_reaction_free_energy_at_1_bar_kJ_mol": {"100 °C": 101.7, "200 °C": 98.4, "300 °C": 95.1, "400 °C": 91.8}, "paths": [{"whole_spin": "singlet", "tries": 104, "path": "The lowest found. A lower one may exist.", "stages": [{"saddle_between": "the reactants' complex and the products' complex, by descents on the potential, whose saddle is like this one", "imaginary_mode_cm-1": "69i", "enthalpy_over_the_free_reactants_at_298_K_kJ_mol": {"ωB97M-V": 35.1, "PW6B95-D3(BJ)": 40.4, "PBE0-D3(BJ)": 36.9, "r²SCAN-D4": 28.1, "range": "12.3 kJ/mol, 35% of their mean size", "signs": "agree"}, "of_which_zero_point_kJ_mol": 3.5, "entropy_at_298_K_J_mol_K": -167.2, "parting": ["Ir–O 2.08 Å, order 0.37; summed over that group's 2 donor atoms, 0.50", "H–O 1.01 Å, order 0.84"], "forming": ["Ir–O 2.24 Å, order 0.27; summed over that group's 2 donor atoms, 0.29", "H–O 1.59 Å, order 0.12"], "charge_on_the_first_reactants_atoms_e": -0.1, "structure_Å": "Ir 0.00 0.00 0.00; C -3.73 2.82 -0.32; H -3.12 3.57 0.21; H -4.20 3.28 -1.20; H -4.51 2.49 0.39; C -2.85 1.64 -0.66; O -2.35 1.02 0.32; C -2.64 1.32 -2.02; H -3.22 1.87 -2.75; C -1.76 0.34 -2.52; C -1.79 0.02 -3.99; H -0.80 0.22 -4.43; H -1.99 -1.06 -4.11; H -2.56 0.59 -4.54; O -0.89 -0.31 -1.86; C 1.24 -0.57 1.57; H 0.75 -1.38 2.13; C 0.74 0.75 1.80; H -0.09 0.84 2.52; C 1.60 2.00 1.63; H 1.30 2.75 2.38; H 2.65 1.76 1.86; C 1.46 2.58 0.22; H 2.37 3.14 -0.08; H 0.64 3.32 0.21; C 1.11 1.52 -0.81; H 0.62 1.91 -1.70; C 1.81 0.27 -0.95; H 1.76 -0.20 -1.94; C 3.05 -0.08 -0.12; H 3.58 0.84 0.16; H 3.75 -0.65 -0.74; C 2.65 -0.89 1.12; H 2.67 -1.97 0.87; H 3.37 -0.75 1.94; O -1.68 -1.59 2.17; H -2.05 -2.49 2.17; O -1.63 -1.33 0.76; H -2.24 -0.54 0.65"}], "lowest_complexes_found": [{"what": "the reactants' complex", "enthalpy_over_the_free_reactants_at_298_K_kJ_mol": {"ωB97M-V": -29.2, "PW6B95-D3(BJ)": -25.5, "PBE0-D3(BJ)": -29.5, "r²SCAN-D4": -33.4, "range": "7.9 kJ/mol, 27% of their mean size", "signs": "agree"}, "entropy_at_298_K_J_mol_K": -148.8, "parting": ["Ir–O 2.05 Å, order 0.45; summed over that group's 2 donor atoms, 0.91", "H–O 0.98 Å, order 0.86"], "forming": ["Ir–O 3.31 Å, order 0.05; summed over that group's 2 donor atoms, 0.08", "H–O 2.76 Å, order 0.00"], "charge_on_the_first_reactants_atoms_e": 0.1}]}], "rates": {"°C": [100, 200, 300, 400], "log10_rate_constant_cm3_per_molecule_and_s": {"ωB97M-V": [-23.8, -20.4, -18.5, -17.6], "PW6B95-D3(BJ)": [-23.1, -20.0, -18.7, -18.0], "PBE0-D3(BJ)": [-23.1, -19.9, -18.4, -17.7], "r²SCAN-D4": [-22.0, -19.0, -17.6, -17.1], "range": [1.8, 1.4, 1.1, 0.9]}, "ωB97M-V_log10_chance_per_collision": [-14.4, -11.1, -9.2, -8.4], "ωB97M-V_limited_at_300_°C_by": "the products' parting, so this is only a ceiling, and the need to line up can make the real rate far lower", "ωB97M-V_tunnelling_factor_at_the_highest_saddle": [1.0, 1.0, 1.0, 1.0]}, "doubts": ["Some of these results are doubtful; see the notes after them."], "notes_on_the_results": {"doubts": ["In ωB97X-D3(BJ) Ir(OOH)(cod) has a triplet form at least 98 kJ/mol lower, in which one O–O bond has parted, so it may not last."]}, "run_times": ["search over shapes, conformers and spins, with the learned potential OrbMol-v2 (35 atoms): 185 s on 16 vCPUs (AMD EPYC).", "ωB97X-D3(BJ) relaxations and vibrations, and single points in four functionals, in PySCF (35 atoms): 6,619 s on 16 vCPUs (AMD EPYC).", "search over shapes, conformers and spins, with the learned potential OrbMol-v2, 3 runs (4 to 24 atoms): 14 to 103 s each on 4 vCPUs (AMD EPYC).", "ωB97X-D3(BJ) relaxations and vibrations, and single points in four functionals, in PySCF (4 atoms): 23 s on 4 vCPUs (AMD EPYC).", "ωB97X-D3(BJ) relaxations and vibrations, and single points in four functionals, in PySCF, 3 runs (15 to 24 atoms): 399 to 5,512 s each on 8 vCPUs (AMD EPYC, Intel Xeon).", "search for a reaction's path, with the learned potential OrbMol-v2 (39 atoms): 5,173 s on 16 vCPUs (AMD EPYC).", "ωB97X-D3(BJ) saddle search and vibrations, and single points in four functionals, in PySCF (39 atoms): 8,397 s on 32 vCPUs (AMD EPYC).", "ωB97X-D3(BJ) relaxation of a complex, its vibrations, and single points in four functionals, in PySCF (39 atoms): 7,512 s on 32 vCPUs (AMD EPYC)."]}